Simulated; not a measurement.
{"series": "Solutes and the host's own atoms diffusing along the Σ11 (332)[1-10] symmetric tilt boundary of W (bcc)", "what_changes": "the moving element", "about": "These values are gathered from the members' own records, and the series may have further members that aren't given here. A pair of members is compared in the methods that have both. The methods disagree on it if two put it in opposite orders, each by more than any stated margin, and it's otherwise too close to tell if one is within that margin. Signs are counted likewise. A percentage is null where the mean size is within the margin. Agreement between methods doesn't show that they're right.", "quantities": [{"quantity": "activation energy in the easiest direction, in eV", "methods_and_checks": ["r²SCAN forms and saddles in the DFT code, from a learned potential's search, with the other methods as single points on those structures, scaled to their own lattices. They're at 0 K, with one defect in a small periodic cell. Each activation energy counts from the lowest state in its own cell, so a boundary that binds the mover can have a higher one than the crystal and still carry more. H, B, C, N and O were made to travel only as interstitials. This sort missed its lab check, of activation energies in metals. Differences between guests in one metal were off by 0.41 eV, or 148% of their measured size. Differences between metals' self-diffusion were off by 0.50 eV, or 54% of their measured size. Most guests' measurements are of the triple product, which includes segregation, and were compared with the route's top over the guest in the perfect crystal. The median of three of our higher-energy boundaries stood for a polycrystal. Each was taken in its easiest direction, though a real polycrystal needs the harder ones too."], "members": [{"member": "H", "r²SCAN": 0.32, "PBEsol": 0.3, "RPBE": 0.29}, {"member": "B", "r²SCAN": 1.05, "PBEsol": 1.05, "RPBE": 1.0}, {"member": "C", "r²SCAN": 1.33, "PBEsol": 1.39, "RPBE": 1.29}, {"member": "N", "r²SCAN": 1.69, "PBEsol": 1.69, "RPBE": 1.59}, {"member": "O", "r²SCAN": 1.47, "PBEsol": 1.41, "RPBE": 1.31}, {"member": "F", "r²SCAN": 1.06, "PBEsol": 0.96, "RPBE": 0.93}, {"member": "Si", "r²SCAN": 2.87, "PBEsol": 2.7, "RPBE": 2.54}, {"member": "Cl", "r²SCAN": 1.2, "PBEsol": 1.1, "RPBE": 1.13}, {"member": "Ti", "r²SCAN": 3.79, "PBEsol": 3.61, "RPBE": 3.54}, {"member": "W's own atoms", "r²SCAN": 3.4, "PBEsol": 3.29, "RPBE": 3.11}], "agreement": {"margin": 0.05, "all methods": {"on_each_member's_sign": {"agree": 10, "disagree": 0}, "on_each_pair's_order": {"agree": 42, "disagree": 0, "too_close_to_tell": 3}}, "PBEsol against r²SCAN": {"on_each_member's_sign": {"agree": 10, "disagree": 0}, "on_each_pair's_order": {"agree": 42, "disagree": 0, "too_close_to_tell": 3}, "mean_difference": -0.068, "mean_absolute_difference_as_percent_of_the_mean_size": 4.4, "mean_absolute_difference_in_changes_between_members_as_percent_of_their_mean_size": 7.2}, "RPBE against r²SCAN": {"on_each_member's_sign": {"agree": 10, "disagree": 0}, "on_each_pair's_order": {"agree": 43, "disagree": 0, "too_close_to_tell": 2}, "mean_difference": -0.145, "mean_absolute_difference_as_percent_of_the_mean_size": 8.0, "mean_absolute_difference_in_changes_between_members_as_percent_of_their_mean_size": 9.9}}}, {"quantity": "segregation energy of the lowest state, in eV (negative where it's bound)", "methods_and_checks": ["r²SCAN forms and saddles in the DFT code, from a learned potential's search, with the other methods as single points on those structures, scaled to their own lattices. They're at 0 K, with one defect in a small periodic cell. Each activation energy counts from the lowest state in its own cell, so a boundary that binds the mover can have a higher one than the crystal and still carry more. H, B, C, N and O were made to travel only as interstitials. This sort missed its lab check, of activation energies in metals. Differences between guests in one metal were off by 0.41 eV, or 148% of their measured size. Differences between metals' self-diffusion were off by 0.50 eV, or 54% of their measured size. Most guests' measurements are of the triple product, which includes segregation, and were compared with the route's top over the guest in the perfect crystal. The median of three of our higher-energy boundaries stood for a polycrystal. Each was taken in its easiest direction, though a real polycrystal needs the harder ones too."], "members": [{"member": "H", "r²SCAN": -0.99, "PBEsol": -1.02, "RPBE": -0.94}, {"member": "B", "r²SCAN": -2.97, "PBEsol": -2.93, "RPBE": -2.74}, {"member": "C", "r²SCAN": -2.8, "PBEsol": -2.78, "RPBE": -2.59}, {"member": "N", "r²SCAN": -3.21, "PBEsol": -3.17, "RPBE": -3.03}, {"member": "O", "r²SCAN": -3.42, "PBEsol": -3.3, "RPBE": -3.14}, {"member": "F", "r²SCAN": -3.09, "PBEsol": -2.88, "RPBE": -2.71}, {"member": "Si", "r²SCAN": -1.35, "PBEsol": -1.09, "RPBE": -1.16}, {"member": "Cl", "r²SCAN": -2.31, "PBEsol": -1.96, "RPBE": -1.94}, {"member": "Ti", "r²SCAN": 0.01, "PBEsol": 0.07, "RPBE": 0.02}], "agreement": {"margin": 0.05, "all methods": {"on_each_member's_sign": {"agree": 8, "disagree": 0, "too_close_to_tell": 1}, "on_each_pair's_order": {"agree": 35, "disagree": 0, "too_close_to_tell": 1}}, "PBEsol against r²SCAN": {"on_each_member's_sign": {"agree": 8, "disagree": 0, "too_close_to_tell": 1}, "on_each_pair's_order": {"agree": 35, "disagree": 0, "too_close_to_tell": 1}, "mean_difference": 0.119, "mean_absolute_difference_as_percent_of_the_mean_size": 5.6, "mean_absolute_difference_in_changes_between_members_as_percent_of_their_mean_size": 10.8}, "RPBE against r²SCAN": {"on_each_member's_sign": {"agree": 8, "disagree": 0, "too_close_to_tell": 1}, "on_each_pair's_order": {"agree": 35, "disagree": 0, "too_close_to_tell": 1}, "mean_difference": 0.211, "mean_absolute_difference_as_percent_of_the_mean_size": 9.4, "mean_absolute_difference_in_changes_between_members_as_percent_of_their_mean_size": 10.9}}}, {"quantity": "activation energy in the easiest direction less the perfect crystal's, in eV", "methods_and_checks": ["r²SCAN forms and saddles in the DFT code, from a learned potential's search, with the other methods as single points on those structures, scaled to their own lattices. They're at 0 K, with one defect in a small periodic cell. Each activation energy counts from the lowest state in its own cell, so a boundary that binds the mover can have a higher one than the crystal and still carry more. H, B, C, N and O were made to travel only as interstitials. This sort missed its lab check, of activation energies in metals. Differences between guests in one metal were off by 0.41 eV, or 148% of their measured size. Differences between metals' self-diffusion were off by 0.50 eV, or 54% of their measured size. Most guests' measurements are of the triple product, which includes segregation, and were compared with the route's top over the guest in the perfect crystal. The median of three of our higher-energy boundaries stood for a polycrystal. Each was taken in its easiest direction, though a real polycrystal needs the harder ones too."], "members": [{"member": "H", "r²SCAN": 0.11, "PBEsol": 0.09, "RPBE": 0.09}, {"member": "B", "r²SCAN": -0.65, "PBEsol": -0.56, "RPBE": -0.57}, {"member": "C", "r²SCAN": -0.27, "PBEsol": -0.17, "RPBE": -0.18}, {"member": "N", "r²SCAN": 0.87, "PBEsol": 0.93, "RPBE": 0.91}, {"member": "O", "r²SCAN": 1.3, "PBEsol": 1.2, "RPBE": 1.1}, {"member": "F", "r²SCAN": 0.11, "PBEsol": -0.08, "RPBE": -0.21}, {"member": "Si", "r²SCAN": -2.38, "PBEsol": -2.27, "RPBE": -2.15}, {"member": "Cl", "r²SCAN": -2.78, "PBEsol": -2.92, "RPBE": -2.75}, {"member": "Ti", "r²SCAN": -1.78, "PBEsol": -1.68, "RPBE": -1.44}, {"member": "W's own atoms", "r²SCAN": -2.09, "PBEsol": -1.86, "RPBE": -1.76}], "agreement": {"margin": 0.05, "all methods": {"on_each_member's_sign": {"agree": 9, "disagree": 1}, "on_each_pair's_order": {"agree": 43, "disagree": 0, "too_close_to_tell": 2}}, "PBEsol against r²SCAN": {"on_each_member's_sign": {"agree": 9, "disagree": 1}, "on_each_pair's_order": {"agree": 44, "disagree": 0, "too_close_to_tell": 1}, "mean_difference": 0.024, "mean_absolute_difference_as_percent_of_the_mean_size": 9.2, "mean_absolute_difference_in_changes_between_members_as_percent_of_their_mean_size": 9.0}, "RPBE against r²SCAN": {"on_each_member's_sign": {"agree": 9, "disagree": 1}, "on_each_pair's_order": {"agree": 43, "disagree": 0, "too_close_to_tell": 2}, "mean_difference": 0.06, "mean_absolute_difference_as_percent_of_the_mean_size": 13.6, "mean_absolute_difference_in_changes_between_members_as_percent_of_their_mean_size": 14.5}}}, {"quantity": "activation energy of that mover's dilute flux in the easiest direction less the perfect crystal's, in eV (with the segregation energy counted)", "methods_and_checks": ["r²SCAN forms and saddles in the DFT code, from a learned potential's search, with the other methods as single points on those structures, scaled to their own lattices. They're at 0 K, with one defect in a small periodic cell. Each activation energy counts from the lowest state in its own cell, so a boundary that binds the mover can have a higher one than the crystal and still carry more. H, B, C, N and O were made to travel only as interstitials. This sort missed its lab check, of activation energies in metals. Differences between guests in one metal were off by 0.41 eV, or 148% of their measured size. Differences between metals' self-diffusion were off by 0.50 eV, or 54% of their measured size. Most guests' measurements are of the triple product, which includes segregation, and were compared with the route's top over the guest in the perfect crystal. The median of three of our higher-energy boundaries stood for a polycrystal. Each was taken in its easiest direction, though a real polycrystal needs the harder ones too."], "members": [{"member": "H", "r²SCAN": -0.89, "PBEsol": -0.93, "RPBE": -0.86}, {"member": "B", "r²SCAN": -3.62, "PBEsol": -3.49, "RPBE": -3.31}, {"member": "C", "r²SCAN": -3.08, "PBEsol": -2.94, "RPBE": -2.77}, {"member": "N", "r²SCAN": -2.34, "PBEsol": -2.23, "RPBE": -2.12}, {"member": "O", "r²SCAN": -2.12, "PBEsol": -2.1, "RPBE": -2.04}, {"member": "F", "r²SCAN": -2.98, "PBEsol": -2.97, "RPBE": -2.92}, {"member": "Si", "r²SCAN": -3.73, "PBEsol": -3.36, "RPBE": -3.31}, {"member": "Cl", "r²SCAN": -5.08, "PBEsol": -4.89, "RPBE": -4.68}, {"member": "Ti", "r²SCAN": -1.77, "PBEsol": -1.61, "RPBE": -1.42}], "agreement": {"margin": 0.05, "all methods": {"on_each_member's_sign": {"agree": 9, "disagree": 0}, "on_each_pair's_order": {"agree": 34, "disagree": 2}}, "PBEsol against r²SCAN": {"on_each_member's_sign": {"agree": 9, "disagree": 0}, "on_each_pair's_order": {"agree": 34, "disagree": 1, "too_close_to_tell": 1}, "mean_difference": 0.121, "mean_absolute_difference_as_percent_of_the_mean_size": 4.6, "mean_absolute_difference_in_changes_between_members_as_percent_of_their_mean_size": 9.4}, "RPBE against r²SCAN": {"on_each_member's_sign": {"agree": 9, "disagree": 0}, "on_each_pair's_order": {"agree": 34, "disagree": 1, "too_close_to_tell": 1}, "mean_difference": 0.242, "mean_absolute_difference_as_percent_of_the_mean_size": 8.5, "mean_absolute_difference_in_changes_between_members_as_percent_of_their_mean_size": 12.2}}}]}